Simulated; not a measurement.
{"material": "amorphous Ge₂₄Si₁₀Te₆₆", "family": "chalcogenide glasses", "design": {"Ge": 24, "As": 0, "Sb": 0, "Si": 10, "Ga": 0, "chalcogens": {"Te": 100}}, "nominal_atomic_percent": {"Ge": 24, "Si": 10, "Te": 66.0}, "method": "One small cell of this glass, which a learned potential quenched from the melt. r²SCAN-D3 in the DFT code relaxed the atoms without spin, in a cell whose volume the potential had set, and HSE06 was run on the result. A gap lies between a cell's highest filled and lowest empty levels at Γ. The gap without tail states leaves about four orbitals per hundred atoms out of each band. The formation energy is from the elements' crystals, with no correction. The quench is many orders of magnitude faster than any real melt's, and the glass has no hydrogen or pores, so a deposited film may be denser or lighter. This composition may crystallise or unmix when it is really melted. In tests r²SCAN-D3 lowered the potential's resting cells by 20 to 75 meV/atom, so the potential's structures are approximate.", "check_against_measurements": "None of these values has been checked against measurements.", "atoms_in_the_cell": {"Ge": 19, "Si": 8, "Te": 53}, "shows_crystalline_order": false, "formation_energy_ev_per_atom": 0.034, "r2scan_gap_ev": 0.695, "r2scan_gap_without_tail_states_ev": 1.201, "hse06_gap_ev": 1.061, "hse06_gap_without_tail_states_ev": 1.58, "relaxation": {"converged": true, "steps": 46, "energy_change_ev": -3.209, "largest_force_left_ev_per_angstrom": 0.051}, "structure_from_the_learned_potential": {"cubic_cell_side_angstrom": 14.066, "positions_angstrom": {"Ge": [[6.937, 9.647, 2.478], [9.716, 2.062, 3.442], [10.05, 1.934, 7.506], [3.007, 13.941, 9.297], [11.651, 9.794, 6.171], [3.223, 9.99, 13.454], [2.423, 5.447, 10.262], [3.363, 4.419, 13.77], [9.256, 10.384, 9.453], [9.22, 12.712, 1.508], [7.416, 7.643, 6.99], [9.216, 6.037, 7.715], [1.022, 12.187, 12.342], [3.474, 10.423, 4.601], [6.553, 0.669, 11.089], [3.427, 5.984, 8.015], [3.206, 2.756, 3.071], [12.499, 12.338, 9.157], [3.322, 2.114, 12.616]], "Si": [[8.762, 9.842, 13.212], [3.14, 13.954, 5.782], [8.788, 5.429, 4.312], [10.513, 4.064, 10.727], [11.01, 11.142, 1.225], [12.439, 0.298, 0.747], [10.636, 9.042, 2.153], [13.946, 5.024, 12.317]], "Te": [[11.794, 9.68, 9.311], [5.822, 11.412, 4.203], [4.072, 4.05, 6.424], [2.671, 8.467, 3.058], [4.552, 2.22, 10.107], [1.78, 12.394, 4.373], [12.687, 7.645, 2.462], [3.934, 9.377, 11.038], [1.756, 7.578, 6.837], [0.329, 6.962, 10.775], [11.582, 4.393, 13.01], [1.542, 1.076, 7.298], [13.414, 2.189, 2.117], [10.802, 6.062, 5.687], [7.798, 8.957, 11.099], [9.998, 0.76, 0.18], [12.902, 12.375, 2.268], [7.955, 3.645, 7.862], [4.634, 8.418, 1.109], [11.672, 2.157, 9.544], [4.71, 12.898, 7.456], [1.127, 11.659, 9.738], [8.002, 3.658, 10.959], [5.666, 7.078, 8.837], [1.862, 1.317, 1.316], [1.816, 4.077, 4.832], [1.042, 5.482, 0.436], [7.178, 11.56, 0.233], [10.78, 6.373, 9.75], [7.897, 10.224, 7.227], [11.57, 2.112, 5.395], [0.62, 9.93, 13.593], [3.525, 12.744, 13.378], [4.29, 6.104, 12.004], [9.577, 9.868, 4.259], [1.1, 3.196, 11.007], [6.79, 7.007, 4.484], [13.441, 0.171, 12.493], [9.299, 12.965, 10.087], [9.798, 4.773, 2.148], [4.789, 1.041, 4.245], [5.992, 1.236, 13.734], [9.045, 7.773, 0.631], [11.082, 10.783, 12.803], [4.752, 4.518, 1.926], [13.667, 9.385, 4.341], [8.703, 13.741, 7.482], [3.365, 9.793, 7.142], [5.064, 12.318, 11.014], [12.357, 12.353, 6.489], [8.705, 13.557, 3.881], [7.422, 3.608, 13.752], [7.646, 3.212, 4.85]]}}, "structure_relaxed_by_dft": {"cubic_cell_side_angstrom": 14.066, "positions_angstrom": {"Ge": [[7.19, 9.203, 2.526], [10.312, 1.677, 3.615], [9.545, 1.998, 7.756], [2.661, 13.681, 9.538], [11.501, 11.007, 5.694], [3.059, 9.775, 13.477], [2.263, 5.804, 10.174], [2.862, 3.637, 0.085], [9.077, 10.524, 9.142], [9.333, 12.574, 1.406], [7.374, 7.649, 6.975], [9.2, 6.027, 7.672], [0.894, 12.163, 12.718], [3.661, 10.113, 4.503], [7.235, 1.919, 11.36], [3.34, 5.896, 7.934], [3.152, 2.731, 3.411], [12.601, 12.495, 9.064], [3.754, 1.714, 12.501]], "Si": [[9.022, 9.964, 12.895], [2.952, 13.715, 5.405], [9.014, 5.488, 4.054], [10.383, 4.29, 10.892], [11.204, 11.133, 0.913], [12.31, 0.394, 0.784], [10.85, 9.013, 1.808], [14.054, 5.166, 12.174]], "Te": [[11.592, 9.998, 8.481], [6.016, 11.06, 4.08], [3.338, 3.331, 7.419], [3.115, 7.854, 3.329], [4.884, 2.777, 10.355], [2.254, 12.118, 3.584], [12.846, 7.692, 2.586], [4.056, 8.98, 11.2], [1.77, 7.271, 6.405], [0.237, 7.32, 10.865], [11.846, 4.284, 12.948], [0.705, 0.714, 6.059], [12.843, 2.234, 2.437], [10.832, 5.906, 5.7], [7.937, 8.987, 10.886], [9.929, 0.638, 0.03], [12.887, 12.452, 2.192], [7.718, 3.858, 7.862], [4.581, 8.502, 1.065], [10.995, 2.044, 9.926], [4.116, 12.66, 7.431], [0.921, 11.517, 10.148], [8.032, 4.547, 11.843], [5.658, 6.803, 8.784], [1.729, 1.562, 1.56], [1.54, 3.617, 5.318], [1.033, 5.509, 0.374], [7.33, 11.368, 0.203], [10.954, 6.357, 9.575], [7.628, 10.318, 6.992], [11.412, 1.862, 6.012], [0.568, 10.014, 0.164], [3.506, 12.488, 13.424], [4.174, 6.234, 11.894], [9.574, 9.549, 3.871], [1.105, 3.511, 10.618], [6.813, 6.792, 4.529], [13.807, 0.456, 12.782], [8.801, 12.949, 10.118], [10.311, 5.343, 1.926], [4.807, 1.121, 4.572], [6.106, 1.496, 13.821], [9.518, 7.823, 0.041], [11.208, 11.156, 12.421], [4.41, 4.519, 2.107], [13.527, 9.57, 4.562], [7.855, 14.022, 7.772], [3.103, 9.709, 7.043], [4.691, 12.468, 10.916], [13.969, 12.089, 6.745], [9.108, 13.373, 3.864], [8.055, 3.902, 0.749], [8.038, 3.128, 3.833]]}}, "run_times": ["a learned potential's quench at 0.5 K/ps in LAMMPS, 4 melts to a run, 4 runs (400 atoms): 3,980 to 5,768 s each on 4 vCPUs (AMD EPYC, Intel Xeon).", "a learned potential's quench of 6 small cells in LAMMPS (80 atoms): 169 s on 4 vCPUs (AMD EPYC).", "r²SCAN-D3 relaxation, 6 runs (79 to 80 atoms): 92 to 521 s each on 16 vCPUs (AMD EPYC, Intel Xeon).", "r²SCAN-D3 single point, 6 runs (79 to 80 atoms): 9 to 27 s each on 16 vCPUs (AMD EPYC, Intel Xeon).", "HSE06 single point, 6 runs (79 to 80 atoms): 30 to 50 s each on 16 vCPUs (AMD EPYC, Intel Xeon)."]}